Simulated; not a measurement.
{"formula": "RaPo", "space_group": "Fm-3m", "property": "band gap", "method": {"name": "HSE06, without phonons or spin–orbit coupling, but for the values that name the coupling", "program": "dft", "known_error": "We have no test against measurement on compounds of Po or At, and in our tests on 56 of Tl, Pb or Bi, HSE06 without spin–orbit coupling missed the measured gap by 0.5 eV on average, and was usually too wide."}, "notes": ["The change that spin–orbit coupling makes to the gap is from HSE06 made self-consistent with it.", "In our tests on 16 gaps under 4 eV, HSE06 with the coupling was 0.2 eV narrower than measured on average, and it can be 1 eV narrower in an ionic crystal.", "The remaining notes are on the crystal's structure and ground state.", "Nearly all the compounds of Po and Ra from which the hull is built are copies of like elements' compounds, so a missing competing phase is likelier than usual."], "structure": {"cell": {"a": 7.348}, "sites": [["Ra", "4a", 0, 0, 0], ["Po", "4b", 0.5, 0.5, 0.5]], "relaxed_in": "r²SCAN+rVV10", "starting_structure": "a guess, made by putting other elements into another crystal's structure, with its cell estimated from like compounds, by learned potentials and a fit to DFT's volumes"}, "values": {"band_gap_eV": 2.21, "gap_type": "direct", "valence_top_at": "Γ", "conduction_bottom_at": "Γ", "least_direct_gap_eV": 2.21, "band_gap_with_spin_orbit_eV": 1.4, "least_direct_gap_with_spin_orbit_eV": 1.4}, "ground_state": {"method": "r²SCAN+rVV10", "program": "dft", "energy_above_hull_meV_per_atom": 0, "band_gap_eV": 1.99, "band_gap_with_spin_orbit_eV": 1.27, "magnetic_order": "none"}, "run_times": {"this_property": ["HSE06 single point with band energies (2 atoms, 5×5×5 k-mesh, bands at 1 k-point): 9 s on 16 vCPUs (AMD EPYC).", "HSE06 single point (2 atoms, 4×4×4 k-mesh): 8 s on 16 vCPUs (AMD EPYC).", "HSE06+SOC single point (2 atoms, 4×4×4 k-mesh): 80 s on 16 vCPUs (AMD EPYC).", "Together these used 26 vCPU-minutes."]}}